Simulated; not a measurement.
{"formula": "CsAuSiSe3", "space_group": "C2/m", "property": "orbital make-up of the electronic states", "method": {"name": "r²SCAN+rVV10, with Löwdin's projections of the states", "program": "our DFT code", "known_error": "In our tests on 61 crystals, our DFT code and VASP agreed within 0.05 eV on a centre and 1 point on a share nine times in ten, but another choice of orbitals often changes a share by 10 to 60% of itself, and typically moves a centre by 0.1 eV, or by 0.3 for an early metal's d and 0.7 for a metal's p."}, "notes": ["Our DFT code projects the states on free atoms' orbitals, made orthogonal by Löwdin's method, and our own script averages over energy, so counts and shares are approximate.", "A shell's centre is the mean energy of the middle 80% of its filled states, over all its element's atoms, and its marks are the means around their 10% and 90% points. Its count includes its share of the bonds, so a formally empty shell has one too.", "Energies are from the valence-band top, and states are counted down to −12 eV, or −17 for Cs 5p, Si 3p and Se 4p. A shell may have gaps between its marks, so its centre is a mean and needn't be a level. Weight in a distant band can pull a mark far out, and the centre too.", "The shares of the highest filled and the lowest empty state are means over any states that are degenerate with them. Those within 0.3 eV can differ, since a flatter band nearby can outweigh that state.", "The empty d shell of Cs isn't projected on, so the other atoms' shares take in part of that weight.", "These states are calculated without spin–orbit coupling, which would split Au 5d, Cs 5p and Se 4p.", "The remaining notes are on the crystal's structure and ground state.", "The gap in r²SCAN+rVV10 is typically 20 to 30% too narrow, by our tests."], "caution": "Some of these results are doubtful; see the notes after them.", "values": {"filled_shells": {"Cs 5p": {"electrons_per_atom": 6.0, "centre_eV": -8.17, "lower_mark_eV": -8.3, "upper_mark_eV": -8.1}, "Au 5d": {"electrons_per_atom": 9.6, "centre_eV": -3.03, "lower_mark_eV": -4.6, "upper_mark_eV": -1.8}, "Si 3p": {"electrons_per_atom": 2.3, "centre_eV": null, "lower_mark_eV": null, "upper_mark_eV": -2.4}, "Se 4p": {"electrons_per_atom": 4.6, "centre_eV": -2.54, "lower_mark_eV": -5.8, "upper_mark_eV": -0.7}}, "shares_within_0.3_eV_of_the_valence_band_top_percent": {"Se 4p": 86, "Au 5d": 11, "Si 3p": 1, "the rest": 3}, "shares_within_0.3_eV_of_the_conduction_band_bottom_percent": {"Se 4p": 28, "Si 3p": 17, "Au 5d": 1, "the rest": 55}, "shares_of_the_highest_filled_state_percent": {"Se 4p": 87, "Au 5d": 10, "the rest": 2}, "shares_of_the_lowest_empty_state_percent": {"Si 3p": 24, "Se 4p": 18, "the rest": 57}}, "structure": {"cell": {"a": 13.386, "b": 7.52, "c": 7.963, "beta": 110.69}, "sites": [["Cs", "4i", 0.149, 0, 0.7533], ["Au", "4g", 0, 0.2506, 0], ["Si", "4i", 0.4318, 0, 0.616], ["Se", "4i", 0.3846, 0, 0.3054], ["Se", "8j", 0.1261, 0.2427, 0.3049]], "relaxed_in": "r²SCAN+rVV10", "starting_structure": "a guess, made by putting other elements into another crystal's structure, and relaxing or resizing it with learned potentials"}, "ground_state": {"method": "r²SCAN+rVV10", "program": "our DFT code", "energy_above_hull_meV_per_atom": 8, "magnetic_order": "none"}, "notes_on_the_results": {"notes": ["Part of Si 3p lies far down, among the s bands, which pull its lower mark down to −13.2 eV, and can pull its centre too, which comes out at −6.15 eV, so neither is given as a value.", "The highest energy at which Cs 5p holds most of the states is −8.07 eV, and the next band begins 0.25 eV above that.", "The rest of the states lies in shells that aren't named, such as most elements' outer s, or in no orbital, as between the atoms. At the conduction-band bottom it is so large that the named shells are a poor description. Most metals' empty p shells aren't projected on, so their neighbours' counts and shares take in part of that weight."]}, "run_times": {"this_property": ["Our DFT code, r²SCAN+rVV10 single point with density of states (12 atoms, 4×4×4 k-mesh, 648-point k-mesh for the density of states): 70 s on 16 vCPUs (Intel Xeon)."]}}